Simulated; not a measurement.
{"series": "Adsorption of N on monoclinic ZrO₂(001)", "what_changes": "how the surface is ended", "about": "These values are gathered from the members' own records, and the series may have further members that aren't given here. A pair of members is compared in the methods that have both. The methods disagree on it if two put it in opposite orders, each by more than any stated margin, and it's otherwise too close to tell if one is within that margin. Signs are counted likewise. A percentage is null where the mean size is within the margin. Agreement between methods doesn't show that they're right.", "quantities": [{"quantity": "adsorption energy, in eV", "methods_and_checks": ["Plane-wave PAW DFT, with one adsorbate in a periodic slab's cell. A learned potential proposed the poses, r²SCAN+rVV10 relaxed the best, and the other functionals took its lowest structure, which they relaxed again on metals and left as it was elsewhere, so another form may be lower in them. Each value is for the lowest structure found in which the adsorbate stays whole, counted from the clean slab and the free adsorbate, and is negative for binding. A member that reacted in every start, or in effect in its lowest structure, is missing. Reactions weren't searched for and no barrier was calculated, so a member with no remark on a lower product may be only metastable too. Members can also differ in their cell, as each one's coverage shows, and unlike surfaces in their slab's thickness and in how fully they're ended."], "members": [{"member": "bare monoclinic ZrO₂(001)", "note": "0.9 per nm²; N bonded to the surface's Zr at 2.22 Å, with 2 Zr–O bonds of the slab opened; counted from a metastable form of the clean slab; its class is unchecked against measurements; its own record has a doubt", "r²SCAN+rVV10": -2.34, "rev-vdW-DF2": -2.63, "RPBE-D3": -2.32, "HSE06-D3": -2.37, "ωB97M-V": -2.26}, {"member": "fluorinated monoclinic ZrO₂(001), with 7.5 bridging F per nm²", "note": "0.9 per nm²; N bonded to the surface's Zr at 2.03 Å, with 1 Zr–O bond of the slab opened; its class is unchecked against measurements", "r²SCAN+rVV10": -1.65, "rev-vdW-DF2": -2.05, "RPBE-D3": -1.82, "HSE06-D3": -1.7, "ωB97M-V": -1.45}, {"member": "hydroxylated monoclinic ZrO₂(001), with 7.5 bridging OH per nm²", "note": "0.9 per nm²; N bonded to the surface's Zr at 2.14 Å, hydrogen-bonded, with 1 Zr–O bond of the slab opened; its class is unchecked against measurements", "r²SCAN+rVV10": -1.64, "rev-vdW-DF2": -2.02, "RPBE-D3": -1.77, "HSE06-D3": -1.72, "ωB97M-V": -1.51}], "agreement": {"margin": 0.05, "all methods": {"on_each_member's_sign": {"agree": 3, "disagree": 0}, "on_each_pair's_order": {"agree": 2, "disagree": 0, "too_close_to_tell": 1}}, "rev-vdW-DF2 against r²SCAN+rVV10": {"on_each_member's_sign": {"agree": 3, "disagree": 0}, "on_each_pair's_order": {"agree": 2, "disagree": 0, "too_close_to_tell": 1}, "mean_difference": -0.357, "mean_absolute_difference_as_percent_of_the_mean_size": 19.0, "mean_absolute_difference_in_changes_between_members_as_percent_of_their_mean_size": 15.7}, "RPBE-D3 against r²SCAN+rVV10": {"on_each_member's_sign": {"agree": 3, "disagree": 0}, "on_each_pair's_order": {"agree": 2, "disagree": 0, "too_close_to_tell": 1}, "mean_difference": -0.0933, "mean_absolute_difference_as_percent_of_the_mean_size": 5.7, "mean_absolute_difference_in_changes_between_members_as_percent_of_their_mean_size": 27.1}, "HSE06-D3 against r²SCAN+rVV10": {"on_each_member's_sign": {"agree": 3, "disagree": 0}, "on_each_pair's_order": {"agree": 2, "disagree": 0, "too_close_to_tell": 1}, "mean_difference": -0.0533, "mean_absolute_difference_as_percent_of_the_mean_size": 2.8, "mean_absolute_difference_in_changes_between_members_as_percent_of_their_mean_size": 7.1}, "ωB97M-V against r²SCAN+rVV10": {"on_each_member's_sign": {"agree": 3, "disagree": 0}, "on_each_pair's_order": {"agree": 2, "disagree": 0, "too_close_to_tell": 1}, "mean_difference": 0.137, "mean_absolute_difference_as_percent_of_the_mean_size": 7.3, "mean_absolute_difference_in_changes_between_members_as_percent_of_their_mean_size": 17.1}}}]}